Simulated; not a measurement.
{"material": "R-3m B₆As(10-11) on Fm-3m SrO(100)", "family": "junctions of semiconductors and insulators", "design": {"substrate": "SrO", "film": "B6As", "fit": 1}, "method": "One abrupt interface between two stoichiometric slabs in vacuum, at 0 K, with the film strained to the substrate. Indices are on the axes of each space group's standard setting. Each crystal was relaxed beforehand in r²SCAN+rVV10 in VASP. The learned potential PET-MAD ranked its faces and endings, and with D3 chose the arrangement, and but for magnetic metals and some other magnets set the film's thinning and inner displacements and each slab's far face, which DFT holds as they are. r²SCAN+rVV10 in our DFT code (PAW, 480 eV, dipole correction) relaxed up to 6 Å on each side of the interface, and the same atoms of each slab alone, for up to three pairs of endings. The values are those of the pair with the highest work of separation less the cost of its two cuts, which is the potential's less what the bare slabs gain in DFT. Band edges are those of the unstrained bulk crystals in HSE06, plus any spin–orbit shift from r²SCAN in VASP, lined up by the atoms' potentials in each slab's middle, and followed to the interface along any field there.", "check_against_measurements": {"summary": "The valence offsets were compared with published measurements on 103 pairs, whatever face was measured, and the conduction offsets on 40, many of them derived from measured gaps. They were 0.91 and 0.93 eV off (root mean square). Half of the valence offsets were within 0.38 eV, but 19 missed by over 1 eV, and the worst by 3.9 eV. Sorted afterwards, those with a face that is said to be made neutral by a partly filled plane, or with a warning of a field, did no better than predicting no change, and those with a gap of over 6 eV were about 1.2 eV off. The work and the dipole are unchecked. About a fifth of the library was added after this comparison: most of its magnets, ordered alloys and semimetals, every crystal of over 24 atoms, and those with Pr, Nd or a noble gas.", "properties": {"valence offset": {"bar": "missed, with a mean error in a change of 0.92 eV, against a bar of 0.35 and 1.76 for predicting no change", "least_change_taken_as_resolved": "0.95 eV"}, "conduction offset": {"bar": "missed, with a mean error in a change of 0.70 eV, against a bar of 0.35 and 1.42 for predicting no change", "least_change_taken_as_resolved": "0.95 eV"}}}, "known_limit": "Our DFT code often warns that a k-mesh, which is shifted off Γ, lacks the crystal's symmetry. For 107 bulk crystals with that warning, the HSE06 gaps were within 0.1 eV of VASP's. Its effect on the slabs is untested.", "warnings": ["Nothing tests how far the two crystals would react in time, or whether this interface could be grown. Other faces, endings or oxygen contents can give very different values."], "caution": "Some of these results are doubtful; see the notes after them.", "substrate": {"formula": "SrO", "space_group": "Fm-3m", "lattice_lengths_A": [5.149, 5.149, 5.149], "face": "(100)", "cells_in_the_ending": 1, "outer_planes_before_relaxing": "SrO, SrO at 2.6 Å", "on_the_relaxed_bare_face": "each element's outermost atom lies at a depth of 0.0 Å for Sr and 0.1 Å for O", "hse06_gap_eV": 4.77, "r2scan_rvv10_gap_without_spin_orbit_coupling_eV": 3.75, "spin_orbit_coupling_included": true, "bare_ionisation_energy_eV": 4.81, "bare_electron_affinity_eV": 0.04}, "film": {"formula": "B6As", "space_group": "R-3m", "lattice_lengths_A": [6.13, 6.13, 11.879], "face": "(10-11)", "cells_in_the_ending": 1, "outer_planes_before_relaxing": "As, B₂ at 0.5 Å, B₂ at 1.1 Å, B₄ at 1.9 Å", "on_the_relaxed_bare_face": "each element's outermost atom lies at a depth of 0.0 Å for As and 0.8 Å for B", "note": "The lattice lengths are the unstrained crystal's, and the bare levels the strained film's.", "hse06_gap_eV": 3.39, "r2scan_rvv10_gap_without_spin_orbit_coupling_eV": 2.84, "spin_orbit_coupling_included": true, "bare_ionisation_energy_eV": 7.22, "bare_electron_affinity_eV": 3.83}, "fit": "3 cells of B₆As(10-11) on 6 of SrO(100), with [1-10-1] along [001], in 79.5 Å² and 252 atoms; the film is strained by +2.9% and −3.0% in the plane and +0.0% along its normal", "values": {"valence_offset_eV": -0.7, "conduction_offset_eV": -2.09, "work_of_separation_J_per_m2": 0.54, "shortest_distance_across_A": 3.12, "interface_dipole_eV": 1.71, "alignment": "staggered (type II), with the lower conduction edge in B₆As and the higher valence edge in SrO"}, "standard_errors": {}, "definitions": {"valence_offset_eV": "The film's valence edge less the substrate's.", "conduction_offset_eV": "The film's conduction edge less the substrate's.", "work_of_separation_J_per_m2": "The energy to part the interface into two relaxed slabs, with the film still strained.", "shortest_distance_across_A": "The shortest distance between an atom of the substrate and one of the film.", "interface_dipole_eV": "How far joining raises the film's levels against the substrate's, from where a common vacuum level puts them."}, "search": ["the learned potential PET-MAD, with D3's dispersion, relaxed 32 placings, and has a work of separation of 0.58 J/m² for this one", "SrO ends, before relaxing and in one cell of its face, in SrO, SrO at 2.6 Å", "B₆As ends, before relaxing and in one cell of its face, in As, B₂ at 0.5 Å, B₂ at 1.1 Å, B₄ at 1.9 Å"], "other_endings": [], "bonding": "shortest distance across 3.12 Å (As–O, the film's atom first); contacts within 1.17 times their covalent radii and 0.7 Å of both atoms' shortest: As–Sr 7.5 per nm² at 3.25–3.49 Å", "structure": {"cell_A": [[3.641, 3.641, 0.0], [-10.922, 10.922, 0.0], [0.0, 0.0, 50.4]], "symbols": "Sr O Sr O Sr O Sr O Sr O Sr O Sr O Sr O Sr O Sr O Sr O Sr O Sr O Sr O Sr O Sr O Sr O Sr O Sr O Sr O Sr O Sr O Sr O Sr O Sr O Sr O Sr O Sr O Sr O Sr O Sr O Sr O Sr O Sr O Sr O Sr O Sr O Sr O Sr O Sr O Sr O Sr O As B B B B B B B B B B B B As As B B B B B B B B B B B B As As B B B B B B B B B B B B As As B B B B B B B B B B B B As As B B B B B B B B B B B B As As B B B B B B B B B B B B As As B B B B B B B B B B B B As As B B B B B B B B B B B B As As B B B B B B B B B B B B As As B B B B B B B B B B B B As As B B B B B B B B B B B B As As B B B B B B B B B B B B As", "substrate_atoms": 84, "positions_from_the_learned_potential_A": [[-3.64, 10.92, 6.68], [-5.46, 9.1, 6.75], [-5.46, 9.1, 9.23], [-3.64, 10.92, 9.23], [-7.28, 7.28, 11.81], [-5.46, 9.1, 11.81], [-5.46, 9.1, 14.38], [-7.28, 7.28, 14.38], [-7.28, 7.28, 16.96], [-5.46, 9.1, 16.96], [-5.46, 9.1, 19.55], [-7.28, 7.29, 19.51], [-7.28, 7.28, 22.2], [-5.4, 9.1, 21.93], [-7.28, 10.92, 6.68], [-5.46, 12.74, 6.75], [-9.1, 9.1, 9.23], [-7.28, 10.92, 9.23], [-7.28, 10.92, 11.81], [-5.46, 12.74, 11.81], [-5.46, 12.74, 14.38], [-7.28, 10.92, 14.38], [-7.28, 10.92, 16.96], [-9.1, 9.1, 16.96], [-5.47, 12.74, 19.58], [-7.29, 10.92, 19.52], [-7.29, 10.91, 22.17], [-5.51, 12.73, 22.02], [-0.0, 7.28, 6.68], [-1.82, 5.46, 6.75], [-1.82, 5.46, 9.23], [-0.0, 7.28, 9.23], [-0.0, 7.28, 11.81], [-1.82, 5.46, 11.81], [-1.82, 5.46, 14.38], [-0.0, 7.28, 14.38], [-0.0, 7.28, 16.96], [-1.82, 5.46, 16.96], [-1.82, 5.46, 19.54], [-0.01, 7.29, 19.5], [-3.64, 3.64, 22.19], [-1.8, 5.43, 21.94], [-3.64, 7.28, 6.68], [-1.82, 9.1, 6.75], [-5.46, 5.46, 9.23], [-3.64, 7.28, 9.23], [-3.64, 7.28, 11.81], [-1.82, 9.1, 11.81], [-1.82, 9.1, 14.38], [-3.64, 7.28, 14.38], [-3.64, 7.28, 16.96], [-5.46, 5.46, 16.96], [-5.46, 5.47, 19.56], [-3.62, 7.28, 19.5], [-3.61, 7.29, 22.15], [-5.43, 5.51, 22.0], [3.64, 3.64, 6.68], [-9.1, 12.74, 6.75], [1.82, 1.82, 9.23], [3.64, 3.64, 9.23], [0.0, 0.0, 11.81], [1.82, 1.82, 11.81], [1.82, 1.82, 14.38], [0.0, 0.0, 14.38], [0.0, 0.0, 16.96], [-9.1, 12.74, 16.96], [1.81, 1.81, 19.57], [3.63, 3.63, 19.52], [3.6, 3.65, 22.19], [-9.12, 12.71, 22.02], [-0.0, 3.64, 6.68], [1.82, 5.46, 6.75], [-1.82, 1.82, 9.23], [-0.0, 3.64, 9.23], [-0.0, 3.64, 11.81], [1.82, 5.46, 11.81], [1.82, 5.46, 14.38], [-0.0, 3.64, 14.38], [-0.0, 3.64, 16.96], [-1.82, 1.82, 16.96], [-1.83, 1.83, 19.54], [0.02, 3.64, 19.49], [-0.01, 3.65, 22.16], [-1.81, 1.87, 21.94], [-6.28, 12.5, 43.72], [-9.18, 12.11, 42.93], [0.07, 0.92, 42.82], [-9.84, 10.52, 42.49], [0.57, 2.5, 42.5], [2.12, 2.26, 41.61], [-8.41, 11.19, 41.62], [3.19, 3.55, 41.52], [-0.83, 1.75, 41.55], [0.59, 2.43, 40.72], [-9.82, 10.59, 40.71], [-9.17, 12.11, 40.26], [0.01, 0.91, 40.03], [-5.86, 12.57, 39.65], [-7.99, 12.27, 38.65], [-0.49, 0.87, 38.32], [1.39, 4.23, 38.07], [2.55, 3.02, 37.61], [-7.64, 10.58, 37.61], [-0.01, 1.89, 36.81], [-10.57, 10.96, 36.81], [1.03, 3.23, 36.66], [-9.05, 9.94, 36.67], [-7.6, 10.59, 35.87], [2.6, 3.03, 35.87], [-0.37, 0.89, 35.41], [1.51, 4.25, 35.16], [-7.98, 12.27, 34.83], [0.81, 1.04, 33.8], [-8.68, 9.06, 33.47], [-6.81, 12.42, 33.22], [0.43, 2.72, 32.76], [-9.77, 10.28, 32.76], [-8.2, 10.08, 31.96], [1.87, 3.37, 31.96], [-7.16, 11.42, 31.81], [-7.53, 13.28, 31.82], [-9.73, 10.29, 31.02], [0.47, 2.73, 31.02], [-8.56, 9.08, 30.56], [-6.69, 12.44, 30.31], [0.82, 1.04, 29.98], [2.3, 4.37, 28.96], [-7.19, 12.41, 28.59], [-8.92, 12.08, 28.37], [-7.73, 10.87, 27.9], [2.6, 2.7, 27.89], [-6.76, 13.45, 27.08], [-6.32, 11.61, 27.11], [-9.27, 11.02, 26.99], [1.2, 1.98, 27.01], [2.55, 2.75, 26.13], [-7.63, 10.82, 26.15], [-7.21, 12.43, 25.79], [-8.79, 12.07, 25.73], [1.54, 4.26, 25.03], [-5.07, 6.43, 43.72], [-4.33, 9.68, 42.93], [-6.0, 9.41, 42.82], [-4.98, 8.09, 42.49], [-5.5, 10.99, 42.5], [-3.95, 10.76, 41.61], [-3.55, 8.76, 41.62], [-6.52, 8.4, 41.52], [-6.9, 10.25, 41.55], [-5.48, 10.93, 40.72], [-4.96, 8.16, 40.71], [-4.31, 9.69, 40.26], [-6.06, 9.41, 40.03], [-4.64, 6.51, 39.65], [-3.14, 9.84, 38.65], [-6.55, 9.36, 38.32], [-8.32, 9.08, 38.07], [-7.15, 7.88, 37.61], [-2.79, 8.16, 37.61], [-6.08, 10.38, 36.81], [-5.71, 8.53, 36.81], [-5.04, 11.72, 36.66], [-4.19, 7.51, 36.67], [-2.75, 8.16, 35.87], [-7.11, 7.89, 35.87], [-6.44, 9.39, 35.41], [-8.2, 9.1, 35.16], [-3.13, 9.84, 34.83], [-5.26, 9.53, 33.8], [-3.83, 6.63, 33.47], [-5.59, 6.35, 33.22], [-5.64, 11.21, 32.76], [-4.92, 7.85, 32.76], [-3.35, 7.65, 31.96], [-7.84, 8.22, 31.96], [-2.31, 8.99, 31.81], [-6.32, 7.21, 31.82], [-4.87, 7.86, 31.02], [-5.6, 11.22, 31.02], [-3.71, 6.65, 30.56], [-5.47, 6.37, 30.31], [-5.21, 9.55, 30.0], [-7.34, 9.24, 29.0], [-5.95, 6.34, 28.62], [-4.04, 9.71, 28.38], [-2.87, 8.46, 27.92], [-7.02, 7.59, 27.93], [-5.47, 7.33, 27.12], [-5.1, 5.54, 27.1], [-4.39, 8.6, 27.05], [-4.79, 10.7, 27.05], [-6.99, 7.65, 26.15], [-2.82, 8.4, 26.15], [-6.02, 6.33, 25.81], [-4.14, 9.7, 25.71], [-6.64, 9.35, 25.0], [-0.22, 4.0, 43.72], [-3.12, 3.61, 42.93], [-1.15, 6.98, 42.82], [-0.13, 5.66, 42.49], [-4.29, 4.92, 42.5], [-2.73, 4.69, 41.61], [-2.34, 2.69, 41.62], [-1.67, 5.97, 41.52], [-2.04, 7.82, 41.55], [-4.26, 4.86, 40.72], [-0.11, 5.73, 40.71], [-3.1, 3.62, 40.26], [-1.2, 6.98, 40.03], [0.21, 4.08, 39.65], [-1.92, 3.77, 38.65], [-1.7, 6.94, 38.32], [-3.47, 6.65, 38.07], [-2.3, 5.45, 37.61], [-1.58, 2.09, 37.61], [-1.22, 7.96, 36.81], [-0.86, 6.1, 36.81], [-3.83, 5.65, 36.66], [0.66, 5.09, 36.67], [-1.53, 2.1, 35.87], [-2.26, 5.46, 35.87], [-1.58, 6.96, 35.41], [-3.35, 6.68, 35.16], [-1.91, 3.78, 34.83], [-0.41, 7.11, 33.8], [1.03, 4.21, 33.47], [-0.74, 3.92, 33.22], [-4.43, 5.15, 32.76], [-0.06, 5.42, 32.76], [1.51, 5.23, 31.96], [-2.98, 5.8, 31.96], [-1.1, 2.92, 31.81], [-1.46, 4.78, 31.82], [-0.02, 5.43, 31.02], [-4.38, 5.15, 31.02], [1.15, 4.23, 30.56], [-0.62, 3.94, 30.31], [-0.37, 7.12, 30.01], [-2.49, 6.8, 28.98], [-1.12, 3.87, 28.62], [-2.85, 3.65, 28.42], [-1.74, 2.38, 27.9], [-2.17, 5.14, 27.9], [-0.64, 4.88, 27.15], [-0.32, 2.93, 27.09], [0.38, 6.25, 27.07], [-3.59, 4.6, 27.04], [-2.08, 5.13, 26.08], [-1.81, 2.4, 26.07], [-0.78, 3.89, 25.73], [-3.11, 3.64, 25.68], [-1.85, 6.9, 25.03]], "relaxed_positions_A": [[-3.64, 10.92, 6.68], [-5.46, 9.1, 6.75], [-5.46, 9.1, 9.23], [-3.64, 10.92, 9.23], [-7.28, 7.28, 11.81], [-5.46, 9.1, 11.81], [-5.46, 9.1, 14.38], [-7.28, 7.28, 14.38], [-7.28, 7.28, 16.96], [-5.46, 9.1, 16.96], [-5.46, 9.1, 19.52], [-7.29, 7.29, 19.55], [-7.29, 7.29, 22.13], [-5.43, 9.09, 21.93], [-7.28, 10.92, 6.68], [-5.46, 12.74, 6.75], [-9.1, 9.1, 9.23], [-7.28, 10.92, 9.23], [-7.28, 10.92, 11.81], [-5.46, 12.74, 11.81], [-5.46, 12.74, 14.38], [-7.28, 10.92, 14.38], [-7.28, 10.92, 16.96], [-9.1, 9.1, 16.96], [-5.47, 12.74, 19.54], [-7.3, 10.92, 19.56], [-7.3, 10.9, 22.1], [-5.51, 12.73, 22.01], [-0.0, 7.28, 6.68], [-1.82, 5.46, 6.75], [-1.82, 5.46, 9.23], [-0.0, 7.28, 9.23], [0.0, 7.28, 11.81], [-1.82, 5.46, 11.81], [-1.82, 5.46, 14.38], [0.0, 7.28, 14.38], [0.0, 7.28, 16.96], [-1.82, 5.46, 16.96], [-1.83, 5.46, 19.52], [-0.01, 7.28, 19.55], [-3.68, 3.66, 22.14], [-1.82, 5.41, 21.95], [-3.64, 7.28, 6.68], [-1.82, 9.1, 6.75], [-5.46, 5.46, 9.23], [-3.64, 7.28, 9.23], [-3.64, 7.28, 11.81], [-1.82, 9.1, 11.81], [-1.82, 9.1, 14.38], [-3.64, 7.28, 14.38], [-3.64, 7.28, 16.96], [-5.46, 5.46, 16.96], [-5.46, 5.47, 19.54], [-3.63, 7.28, 19.54], [-3.64, 7.29, 22.12], [-5.46, 5.51, 22.02], [3.64, 3.64, 6.68], [-9.1, 12.74, 6.75], [1.82, 1.82, 9.23], [3.64, 3.64, 9.23], [0.0, 0.0, 11.81], [1.82, 1.82, 11.81], [1.82, 1.82, 14.38], [0.0, 0.0, 14.38], [0.0, 0.0, 16.96], [-9.1, 12.74, 16.96], [1.8, 1.81, 19.55], [3.62, 3.64, 19.59], [3.62, 3.61, 22.17], [-9.13, 12.7, 22.05], [-0.0, 3.64, 6.68], [1.82, 5.46, 6.75], [-1.82, 1.82, 9.23], [-0.0, 3.64, 9.23], [0.0, 3.64, 11.81], [1.82, 5.46, 11.81], [1.82, 5.46, 14.38], [0.0, 3.64, 14.38], [0.0, 3.64, 16.96], [-1.82, 1.82, 16.96], [-1.84, 1.82, 19.54], [0.0, 3.62, 19.56], [-0.04, 3.63, 22.13], [-1.85, 1.82, 22.02], [-6.25, 12.51, 43.68], [-9.15, 12.12, 42.89], [0.1, 0.93, 42.78], [-9.81, 10.53, 42.45], [0.59, 2.51, 42.46], [2.15, 2.28, 41.57], [-8.38, 11.2, 41.58], [3.22, 3.56, 41.48], [-0.8, 1.76, 41.51], [0.62, 2.44, 40.69], [-9.79, 10.6, 40.68], [-9.14, 12.13, 40.22], [0.04, 0.93, 39.99], [-5.83, 12.59, 39.61], [-7.96, 12.28, 38.61], [-0.46, 0.88, 38.28], [1.42, 4.24, 38.03], [2.58, 3.03, 37.57], [-7.61, 10.59, 37.57], [0.02, 1.9, 36.78], [-10.54, 10.97, 36.77], [1.06, 3.24, 36.63], [-9.02, 9.95, 36.63], [-7.57, 10.6, 35.83], [2.63, 3.04, 35.84], [-0.34, 0.9, 35.37], [1.54, 4.26, 35.12], [-7.95, 12.28, 34.79], [0.84, 1.05, 33.76], [-8.65, 9.07, 33.43], [-6.78, 12.43, 33.18], [0.46, 2.73, 32.72], [-9.74, 10.29, 32.72], [-8.17, 10.09, 31.93], [1.9, 3.38, 31.92], [-7.14, 11.43, 31.78], [-7.5, 13.29, 31.78], [-9.7, 10.3, 30.99], [0.5, 2.74, 30.99], [-8.53, 9.09, 30.52], [-6.66, 12.45, 30.27], [0.83, 1.05, 29.92], [2.32, 4.38, 28.91], [-7.17, 12.42, 28.55], [-8.9, 12.09, 28.32], [-7.71, 10.88, 27.86], [2.63, 2.72, 27.84], [-6.72, 13.45, 27.04], [-6.29, 11.61, 27.07], [-9.25, 11.03, 26.94], [1.22, 2.0, 26.95], [2.61, 2.74, 26.06], [-7.61, 10.84, 26.08], [-7.17, 12.44, 25.74], [-8.76, 12.08, 25.67], [1.6, 4.31, 24.91], [-5.04, 6.44, 43.68], [-4.3, 9.69, 42.89], [-5.97, 9.42, 42.78], [-4.95, 8.1, 42.45], [-5.47, 11.0, 42.46], [-3.92, 10.77, 41.57], [-3.52, 8.77, 41.58], [-6.49, 8.41, 41.48], [-6.87, 10.26, 41.51], [-5.45, 10.94, 40.69], [-4.93, 8.17, 40.68], [-4.28, 9.7, 40.22], [-6.03, 9.42, 39.99], [-4.61, 6.52, 39.61], [-3.11, 9.85, 38.61], [-6.53, 9.38, 38.28], [-8.29, 9.09, 38.03], [-7.12, 7.89, 37.57], [-2.76, 8.17, 37.57], [-6.05, 10.4, 36.78], [-5.68, 8.54, 36.77], [-5.01, 11.73, 36.63], [-4.16, 7.52, 36.63], [-2.72, 8.18, 35.83], [-7.08, 7.9, 35.84], [-6.41, 9.4, 35.37], [-8.17, 9.11, 35.12], [-3.1, 9.86, 34.79], [-5.23, 9.55, 33.76], [-3.8, 6.65, 33.43], [-5.56, 6.36, 33.18], [-5.61, 11.23, 32.72], [-4.89, 7.86, 32.72], [-3.32, 7.66, 31.93], [-7.81, 8.24, 31.92], [-2.28, 9.0, 31.78], [-6.29, 7.22, 31.78], [-4.84, 7.87, 30.99], [-5.57, 11.23, 30.99], [-3.68, 6.67, 30.52], [-5.44, 6.38, 30.27], [-5.19, 9.56, 29.95], [-7.32, 9.25, 28.95], [-5.94, 6.34, 28.59], [-4.02, 9.71, 28.35], [-2.85, 8.46, 27.88], [-7.0, 7.6, 27.89], [-5.46, 7.34, 27.09], [-5.08, 5.54, 27.08], [-4.37, 8.62, 27.0], [-4.77, 10.68, 27.01], [-6.98, 7.66, 26.1], [-2.81, 8.39, 26.09], [-6.03, 6.32, 25.79], [-4.16, 9.7, 25.63], [-6.64, 9.33, 24.88], [-0.19, 4.01, 43.68], [-3.09, 3.62, 42.89], [-1.12, 7.0, 42.78], [-0.1, 5.67, 42.45], [-4.26, 4.93, 42.46], [-2.71, 4.7, 41.57], [-2.31, 2.7, 41.58], [-1.64, 5.99, 41.48], [-2.01, 7.83, 41.51], [-4.23, 4.87, 40.69], [-0.08, 5.75, 40.68], [-3.07, 3.63, 40.22], [-1.17, 6.99, 39.99], [0.24, 4.09, 39.61], [-1.89, 3.78, 38.61], [-1.67, 6.95, 38.28], [-3.44, 6.67, 38.03], [-2.27, 5.46, 37.57], [-1.55, 2.1, 37.57], [-1.19, 7.97, 36.78], [-0.83, 6.11, 36.77], [-3.8, 5.67, 36.63], [0.69, 5.1, 36.63], [-1.5, 2.11, 35.83], [-2.23, 5.47, 35.84], [-1.55, 6.97, 35.37], [-3.32, 6.69, 35.12], [-1.88, 3.79, 34.79], [-0.38, 7.12, 33.76], [1.06, 4.22, 33.43], [-0.71, 3.94, 33.18], [-4.4, 5.16, 32.72], [-0.03, 5.44, 32.72], [1.54, 5.24, 31.93], [-2.95, 5.81, 31.92], [-1.07, 2.93, 31.78], [-1.43, 4.79, 31.78], [0.01, 5.45, 30.99], [-4.35, 5.17, 30.99], [1.18, 4.24, 30.52], [-0.59, 3.96, 30.27], [-0.36, 7.13, 29.96], [-2.47, 6.81, 28.94], [-1.11, 3.88, 28.59], [-2.82, 3.66, 28.38], [-1.72, 2.39, 27.85], [-2.15, 5.15, 27.86], [-0.61, 4.88, 27.11], [-0.29, 2.96, 27.03], [0.4, 6.25, 27.03], [-3.57, 4.61, 27.0], [-2.06, 5.13, 26.04], [-1.79, 2.43, 26.02], [-0.74, 3.92, 25.67], [-3.15, 3.63, 25.64], [-1.86, 6.88, 24.91]], "largest_force_eV_per_A": 0.052}, "notes_on_the_results": {"warnings": ["Alone, the slab of B₆As has states deep in its gap, as a face that isn't fully reconstructed does. Its bare levels, the dipole and the work may therefore be far from a real surface's, and so may the line-up where the crystals hardly bond."]}, "run_times": ["structure search with the learned potential PET-MAD and D3 (252 atoms): 1,048 s on 16 vCPUs (AMD EPYC).", "r²SCAN+rVV10 potentials and edges of a bulk crystal in our DFT code, 2 runs (2 to 14 atoms): 6 s each on 16 vCPUs (AMD EPYC, Intel Xeon).", "HSE06 band edges of a bulk crystal in our DFT code, 2 runs (2 to 14 atoms): 6 to 7 s each on 16 vCPUs (AMD EPYC, Intel Xeon).", "r²SCAN+rVV10 relaxation of a slab in our DFT code, 3 runs (84 to 252 atoms): 137 to 796 s each on 16 vCPUs (Intel Xeon).", "r²SCAN+rVV10 single point of a slab in our DFT code, 3 runs (84 to 252 atoms): 42 to 244 s each on 16 vCPUs (AMD EPYC, Intel Xeon)."]}